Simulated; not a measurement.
{"material": "P-3m1 TiTe₂(0001) on P-4m2 InGaSb₂(100) [zincblende (110)]", "family": "metals on semiconductors and insulators", "design": {"substrate": "InGaSb2", "film": "TiTe2", "fit": 1}, "method": "One abrupt interface between two stoichiometric slabs in vacuum, at 0 K, with the film strained to the substrate. Indices are on the axes of each space group's standard setting. Each crystal was relaxed beforehand in r²SCAN+rVV10 in VASP. The learned potential PET-MAD ranked its faces and endings, and with D3 chose the arrangement, and but for magnetic metals and some other magnets set the film's thinning and inner displacements and each slab's far face, which DFT holds as they are. r²SCAN+rVV10 in our DFT code (PAW, 480 eV, dipole correction) relaxed up to 6 Å on each side of the interface, and the same atoms of each slab alone, for up to three pairs of endings. The values are those of the pair with the highest work of separation less the cost of its two cuts, which is the potential's less what the bare slabs gain in DFT. Band edges are those of the unstrained bulk crystals in HSE06, plus any spin–orbit shift from r²SCAN in VASP, lined up by the atoms' potentials in each slab's middle, and followed to the interface along any field there.", "check_against_measurements": {"summary": "The barriers were compared with published measurements on 249 pairs, whatever face was measured and with a pair's two barriers related by its measured gap, and were 0.45 eV off for electrons and 0.53 for holes (root mean square), with the largest misses on wide gaps. Their differences between two substrates under one metal beat predicting none, though for electrons only narrowly without the gaps of over 5 eV, but those between two metals on one substrate didn't: they were 0.44 eV off against 0.38, though 70% of those measured at 0.2 eV or more had the right sign. The works were compared with those of 62 pairs, mostly from liquid drops on ceramics or glass and then raised by 28% (the median by which the solid metals' calculated surface energies exceed their liquids' measured surface tensions), and were 0.76 J/m² too high on average, most of all on nitrides, SiC and diamond, and their differences were worse than predicting none (1.04 against 0.54 J/m²). The dipole is unchecked. Where two metals' barriers were calculated to differ by 0.65 eV or more, the measured difference was typically a third of that, so a ranking of metals is the calculation's, and may not hold in real contacts. The 25 electron barriers that were calculated at 0.6 eV or less, with 1.5 eV or more for holes, were 0.5 eV too low on average. About a fifth of the library was added after this comparison: most of its magnets, ordered alloys and semimetals, every crystal of over 24 atoms, and those with Pr, Nd or a noble gas. Eleven electron barriers with those metals, seven of them Cr's, were then 0.77 eV off, or 0.43 without Cr on BN, which was 2.2 eV too low. Three more were stopped unfinished.", "properties": {"electron barrier": {"bar": "missed, with an error in a change of substrate of 0.63 eV, against a bar of 0.40 and 1.31 for predicting no change", "least_change_taken_as_resolved": "0.65 eV"}, "hole barrier": {"bar": "missed, with an error in a change of substrate of 0.80 eV, against a bar of 0.40 and 1.71 for predicting no change", "least_change_taken_as_resolved": "0.8 eV"}}, "failed": {"a barrier's change between two metals on one substrate": "an error of 0.44 eV, against a bar of 0.40 and 0.38 for predicting no change", "work of separation": "an error in a change of 1.04 J/m², against a bar of 0.45 and 0.54 for predicting no change"}}, "known_limit": "Against measurements of liquid metals on crystals with a gap, this method's works of separation did worse than predicting no change. They are those of ideal, clean faces, and can be many times the measured ones, above all on diamond, SiC and nitrides.", "warnings": ["Under this face, InGaSb₂'s ordered cell has planes with unlike shares of In and Ga, where a random alloy's are alike. So its bare levels and the values belong to this ordering and ending, and needn't be the alloy's.", "InGaSb₂ is a small ordered cell, which stands for a crystal whose mixed atoms are usually disordered. Its gap and band edges may differ from a random one's by a few tenths of an eV.", "Nothing tests how far the two crystals would react in time, or whether this interface could be grown. Other faces, endings or oxygen contents can give very different values."], "caution": "Some of these results are doubtful; see the notes after them.", "substrate": {"formula": "InGaSb2", "space_group": "P-4m2", "lattice_lengths_A": [4.445, 4.445, 6.388], "face": "(100)", "cells_in_the_ending": 1, "outer_planes_before_relaxing": "InSb, GaSb at 2.2 Å", "on_the_relaxed_bare_face": "each element's outermost atom lies at a depth of 0.0 Å for Sb, 0.7 Å for In and 2.4 Å for Ga", "hse06_gap_eV": 0.11, "r2scan_rvv10_gap_without_spin_orbit_coupling_eV": 0.06, "spin_orbit_coupling_included": true, "bare_ionisation_energy_eV": 4.44, "bare_electron_affinity_eV": 4.32}, "film": {"formula": "TiTe2", "space_group": "P-3m1", "lattice_lengths_A": [3.782, 3.782, 6.66], "face": "(0001)", "cells_in_the_ending": 1, "outer_planes_before_relaxing": "Te, Ti at 1.7 Å", "on_the_relaxed_bare_face": "each element's outermost atom lies at a depth of 0.0 Å for Te and 1.7 Å for Ti", "note": "The lattice lengths are the unstrained crystal's, and the bare levels the strained film's.", "bare_work_function_eV": 4.92}, "fit": "12 cells of TiTe₂(0001) on 5 of InGaSb₂(100), with [1-210] along [02-1], in 142.0 Å² and 172 atoms; the film is strained by −0.8% and −3.7% in the plane and +2.8% along its normal", "values": {"electron_barrier_eV": 0.28, "hole_barrier_eV": -0.16, "work_of_separation_J_per_m2": 0.25, "shortest_distance_across_A": 3.37, "interface_dipole_eV": 0.32}, "standard_errors": {"electron_barrier_eV": 0.2, "hole_barrier_eV": 0.2, "interface_dipole_eV": 0.2}, "definitions": {"electron_barrier_eV": "The substrate's conduction edge less the Fermi level.", "hole_barrier_eV": "The Fermi level less the substrate's valence edge.", "work_of_separation_J_per_m2": "The energy to part the interface into two relaxed slabs, with the film still strained.", "shortest_distance_across_A": "The shortest distance between an atom of the substrate and one of the film.", "interface_dipole_eV": "How far joining raises the film's levels against the substrate's, from where a common vacuum level puts them.", "standard_errors": "Rough allowances for tied endings, a field in a slab, charge in r²SCAN's bands or a semimetal's gap on the k-mesh. They aren't statistical, and leave out the method's own error."}, "search": ["the learned potential PET-MAD, with D3's dispersion, relaxed 32 placings of 2 pairs of endings, and has a work of separation of 0.30 J/m² for this one", "InGaSb₂ ends, before relaxing and in one cell of its face, in InSb, GaSb at 2.2 Å", "TiTe₂ ends, before relaxing and in one cell of its face, in Te, Ti at 1.7 Å", "InGaSb₂'s indices are on its ordered cell's axes, and its (100) is the (110) face of its parent zincblende"], "other_endings": ["in the same DFT with InGaSb₂ ending in GaSb, InSb at 2.2 Å, which ranks 0.03 J/m² behind: electron barrier 0.19 eV, hole barrier −0.08 eV, dipole +0.26 eV and work of separation 0.21 J/m², with a bare ionisation energy of 4.58 eV for InGaSb₂ and Te–Sb nearest across (its joined cell's furthest atom, of Ga, moved 0.72 Å; less sure, for charge in r²SCAN's own bands and a negative barrier)"], "bonding": "shortest distance across 3.37 Å (Te–Sb, the film's atom first); contacts within 1.17 times their covalent radii and 0.7 Å of both atoms' shortest: none", "structure": {"cell_A": [[-8.889, 6.388, 0.0], [-4.445, -12.776, 0.0], [0.0, 0.0, 48.0]], "symbols": "Ga Sb In Sb Ga Sb In Sb Ga Sb In Sb Ga Sb In Sb Ga Sb In Sb Ga Sb In Sb Ga Sb In Sb Ga Sb In Sb Ga Sb In Sb Ga Sb In Sb Ga Sb In Sb Ga Sb In Sb Ga Sb In Sb Ga Sb In Sb Ga Sb In Sb Ga Sb In Sb Ga Sb In Sb Ga Sb In Sb Ga Sb In Sb Ga Sb In Sb Ga Sb In Sb Ga Sb In Sb Ga Sb In Sb Ga Sb In Sb Ga Sb In Sb Te Ti Te Te Ti Te Te Ti Te Te Ti Te Te Ti Te Te Ti Te Te Ti Te Te Ti Te Te Ti Te Te Ti Te Te Ti Te Te Ti Te Te Ti Te Te Ti Te Te Ti Te Te Ti Te Te Ti Te Te Ti Te Te Ti Te Te Ti Te Te Ti Te Te Ti Te Te Ti Te Te Ti Te", "substrate_atoms": 100, "positions_from_the_learned_potential_A": [[-6.67, -3.63, 7.98], [-8.89, -4.83, 7.12], [-8.89, -6.31, 9.55], [-6.67, -1.65, 9.71], [-6.67, -3.19, 11.88], [-8.89, -4.68, 11.88], [-8.89, -6.39, 14.1], [-6.67, -1.71, 14.1], [-6.67, -3.19, 16.33], [-8.89, -4.68, 16.33], [-8.89, -6.39, 18.55], [-6.67, -1.71, 18.55], [-6.67, -3.19, 20.77], [-8.89, -4.68, 20.77], [-8.89, -6.35, 23.03], [-6.68, -1.69, 22.96], [-6.69, -3.12, 25.2], [-8.89, -4.64, 25.28], [-8.87, -6.63, 27.28], [-6.71, -1.95, 27.57], [-6.67, 2.76, 7.98], [-8.89, 1.56, 7.12], [-8.89, 0.08, 9.55], [-6.67, 4.74, 9.71], [-6.67, 3.19, 11.88], [-8.89, 1.71, 11.88], [-8.89, -0.0, 14.1], [-6.67, 4.68, 14.1], [-6.67, 3.19, 16.33], [-8.89, 1.71, 16.33], [-8.89, -0.0, 18.55], [-6.67, 4.68, 18.55], [-6.67, 3.19, 20.77], [-8.89, 1.71, 20.77], [-8.9, 0.03, 23.01], [-6.66, 4.7, 22.96], [-6.61, 3.32, 25.24], [-8.86, 1.84, 25.18], [-8.85, -0.31, 26.93], [-6.66, 4.5, 27.61], [-2.23, -3.63, 7.98], [-4.45, -4.83, 7.12], [-4.44, -6.31, 9.55], [-2.22, -1.65, 9.71], [-2.22, -3.19, 11.88], [-4.44, -4.68, 11.88], [-4.44, -6.39, 14.1], [-2.22, -1.71, 14.1], [-2.22, -3.19, 16.33], [-4.44, -4.68, 16.33], [-4.44, -6.39, 18.55], [-2.22, -1.71, 18.55], [-2.22, -3.19, 20.77], [-4.44, -4.68, 20.77], [-4.45, -6.39, 23.0], [-2.23, -1.67, 22.94], [-2.24, -3.11, 25.18], [-4.47, -4.61, 25.19], [-4.49, -6.76, 26.95], [-2.24, -1.91, 27.53], [-6.67, -10.02, 7.98], [-4.45, 1.56, 7.12], [-4.44, 0.08, 9.55], [-6.67, -8.04, 9.71], [-6.67, -9.58, 11.88], [-4.44, 1.71, 11.88], [-4.44, -0.0, 14.1], [-6.67, -8.1, 14.1], [-6.67, -9.58, 16.33], [-4.44, 1.71, 16.33], [-4.44, -0.0, 18.55], [-6.67, -8.1, 18.55], [-6.67, -9.58, 20.77], [-4.44, 1.71, 20.77], [-4.46, 0.04, 23.04], [-6.69, -8.1, 22.97], [-6.72, -9.52, 25.23], [-4.46, 1.72, 25.32], [-4.5, -0.31, 27.29], [-6.68, -8.33, 27.6], [-11.11, -3.63, 7.98], [-4.45, -11.22, 7.12], [-4.44, -12.7, 9.55], [-11.11, -1.65, 9.71], [-11.11, -3.19, 11.88], [-4.44, -11.07, 11.88], [0.0, 0.0, 14.1], [-11.11, -1.71, 14.1], [-11.11, -3.19, 16.33], [-4.44, -11.07, 16.33], [0.0, 0.0, 18.55], [-11.11, -1.71, 18.55], [-11.11, -3.19, 20.77], [-4.44, -11.07, 20.77], [-4.43, -12.74, 23.03], [-11.11, -1.71, 22.98], [-11.1, -3.12, 25.27], [-4.46, -10.98, 25.24], [-8.9, 6.02, 27.0], [-11.09, -1.8, 27.57], [-3.49, -7.69, 40.88], [-10.27, -1.48, 39.13], [-2.23, -5.9, 37.39], [-3.45, -7.65, 34.19], [-10.24, -1.45, 32.46], [-2.17, -5.88, 30.68], [-3.12, -3.96, 40.88], [-9.9, 2.25, 39.13], [-1.86, -2.18, 37.39], [-3.07, -3.91, 34.17], [-9.82, 2.24, 32.45], [-1.78, -2.15, 30.79], [-2.75, -0.24, 40.88], [-0.64, -0.42, 39.13], [-5.93, -11.23, 37.39], [-2.73, -0.2, 34.15], [-0.59, -0.36, 32.49], [-5.86, -11.2, 30.65], [-6.83, -9.29, 40.88], [-4.71, -9.47, 39.13], [-5.56, -7.5, 37.39], [-6.79, -9.26, 34.16], [-4.67, -9.45, 32.44], [-5.48, -7.46, 30.73], [-6.46, -5.56, 40.88], [-4.34, -5.74, 39.13], [-5.19, -3.77, 37.39], [-6.42, -5.53, 34.13], [-4.27, -5.68, 32.45], [-5.12, -3.76, 30.62], [-6.09, -1.83, 40.88], [-3.97, -2.01, 39.13], [-4.82, -0.05, 37.39], [-6.05, -1.81, 34.11], [-3.94, -1.99, 32.39], [-4.76, -0.0, 30.6], [-5.72, 1.89, 40.88], [-3.6, 1.71, 39.13], [-8.9, -9.1, 37.39], [-5.65, 1.9, 34.13], [-3.53, 1.76, 32.39], [-8.86, -9.08, 30.65], [-9.79, -7.16, 40.88], [-7.67, -7.34, 39.13], [-8.53, -5.37, 37.39], [-9.72, -7.15, 34.16], [-7.63, -7.32, 32.39], [-8.49, -5.38, 30.59], [-9.42, -3.43, 40.88], [-7.3, -3.61, 39.13], [-8.16, -1.64, 37.39], [-9.33, -3.42, 34.15], [-7.24, -3.6, 32.36], [-8.15, -1.62, 30.7], [-9.05, 0.3, 40.88], [-6.93, 0.12, 39.13], [-7.79, 2.08, 37.39], [-8.97, 0.31, 34.18], [-6.89, 0.14, 32.37], [-7.74, 2.11, 30.64], [-8.68, 4.02, 40.88], [-6.56, 3.84, 39.13], [-11.86, -6.97, 37.39], [-8.6, 4.04, 34.18], [-6.51, 3.85, 32.42], [-11.83, -6.93, 30.74], [-12.75, -5.03, 40.88], [-10.64, -5.21, 39.13], [-11.49, -3.24, 37.39], [-12.69, -4.99, 34.2], [-10.57, -5.19, 32.45], [-11.44, -3.24, 30.75]], "relaxed_positions_A": [[-6.67, -3.63, 7.98], [-8.89, -4.83, 7.12], [-8.89, -6.31, 9.55], [-6.67, -1.65, 9.71], [-6.67, -3.19, 11.88], [-8.89, -4.68, 11.88], [-8.89, -6.39, 14.1], [-6.67, -1.71, 14.1], [-6.67, -3.19, 16.33], [-8.89, -4.68, 16.33], [-8.89, -6.39, 18.55], [-6.67, -1.71, 18.55], [-6.67, -3.19, 20.77], [-8.89, -4.68, 20.77], [-8.88, -6.36, 23.01], [-6.67, -1.69, 22.96], [-6.67, -3.13, 25.19], [-8.89, -4.64, 25.25], [-8.88, -6.73, 27.11], [-6.69, -1.96, 27.56], [-6.67, 2.76, 7.98], [-8.89, 1.56, 7.12], [-8.89, 0.08, 9.55], [-6.67, 4.74, 9.71], [-6.67, 3.19, 11.88], [-8.89, 1.71, 11.88], [-8.89, 0.0, 14.1], [-6.67, 4.68, 14.1], [-6.67, 3.19, 16.33], [-8.89, 1.71, 16.33], [-8.89, 0.0, 18.55], [-6.67, 4.68, 18.55], [-6.67, 3.19, 20.77], [-8.89, 1.71, 20.77], [-8.9, 0.02, 23.0], [-6.66, 4.7, 22.96], [-6.63, 3.3, 25.21], [-8.87, 1.81, 25.19], [-8.85, -0.34, 26.93], [-6.67, 4.45, 27.59], [-2.23, -3.63, 7.98], [-4.45, -4.83, 7.12], [-4.44, -6.31, 9.55], [-2.22, -1.65, 9.71], [-2.22, -3.19, 11.88], [-4.44, -4.68, 11.88], [-4.44, -6.39, 14.1], [-2.22, -1.71, 14.1], [-2.22, -3.19, 16.33], [-4.44, -4.68, 16.33], [-4.44, -6.39, 18.55], [-2.22, -1.71, 18.55], [-2.22, -3.19, 20.77], [-4.44, -4.68, 20.77], [-4.44, -6.39, 22.99], [-2.22, -1.67, 22.94], [-2.24, -3.14, 25.15], [-4.46, -4.62, 25.19], [-4.47, -6.77, 26.94], [-2.23, -1.96, 27.52], [-6.67, -10.02, 7.98], [-4.45, 1.56, 7.12], [-4.44, 0.08, 9.55], [-6.67, -8.04, 9.71], [-6.67, -9.58, 11.88], [-4.44, 1.71, 11.88], [-4.44, 0.0, 14.1], [-6.67, -8.1, 14.1], [-6.67, -9.58, 16.33], [-4.44, 1.71, 16.33], [-4.44, 0.0, 18.55], [-6.67, -8.1, 18.55], [-6.67, -9.58, 20.77], [-4.44, 1.71, 20.77], [-4.45, 0.02, 23.01], [-6.68, -8.09, 22.97], [-6.71, -9.52, 25.21], [-4.46, 1.73, 25.25], [-4.47, -0.36, 27.11], [-6.67, -8.35, 27.59], [-11.11, -3.63, 7.98], [-4.45, -11.22, 7.12], [-4.44, -12.7, 9.55], [-11.11, -1.65, 9.71], [-11.11, -3.19, 11.88], [-4.44, -11.07, 11.88], [0.0, 0.0, 14.1], [-11.11, -1.71, 14.1], [-11.11, -3.19, 16.33], [-4.44, -11.07, 16.33], [0.0, 0.0, 18.55], [-11.11, -1.71, 18.55], [-11.11, -3.19, 20.77], [-4.44, -11.07, 20.77], [-4.43, -12.75, 23.02], [-11.11, -1.71, 22.98], [-11.11, -3.14, 25.24], [-4.46, -11.0, 25.24], [-8.89, 5.99, 26.97], [-11.09, -1.85, 27.55], [-3.5, -7.66, 41.03], [-10.28, -1.45, 39.28], [-2.24, -5.88, 37.54], [-3.45, -7.66, 34.25], [-10.24, -1.45, 32.53], [-2.17, -5.88, 30.77], [-3.13, -3.94, 41.03], [-9.91, 2.27, 39.28], [-1.87, -2.15, 37.54], [-3.07, -3.92, 34.25], [-9.84, 2.27, 32.53], [-1.77, -2.15, 30.85], [-2.76, -0.21, 41.03], [-0.65, -0.39, 39.28], [-5.95, -11.2, 37.54], [-2.73, -0.2, 34.23], [-0.59, -0.37, 32.55], [-5.86, -11.21, 30.74], [-6.84, -9.26, 41.03], [-4.72, -9.44, 39.28], [-5.58, -7.47, 37.54], [-6.78, -9.26, 34.22], [-4.66, -9.44, 32.51], [-5.48, -7.47, 30.79], [-6.47, -5.53, 41.03], [-4.35, -5.71, 39.28], [-5.21, -3.75, 37.54], [-6.42, -5.53, 34.21], [-4.28, -5.69, 32.52], [-5.13, -3.76, 30.72], [-6.1, -1.81, 41.03], [-3.98, -1.99, 39.28], [-4.84, -0.02, 37.54], [-6.04, -1.81, 34.19], [-3.92, -1.98, 32.47], [-4.76, -0.01, 30.7], [-5.73, 1.92, 41.03], [-3.61, 1.74, 39.28], [-8.91, -9.07, 37.54], [-5.66, 1.91, 34.2], [-3.54, 1.76, 32.47], [-8.86, -9.08, 30.74], [-9.8, -7.13, 41.03], [-7.69, -7.31, 39.28], [-8.54, -5.34, 37.54], [-9.72, -7.14, 34.23], [-7.62, -7.31, 32.46], [-8.49, -5.36, 30.69], [-9.43, -3.4, 41.03], [-7.32, -3.58, 39.28], [-8.17, -1.62, 37.54], [-9.34, -3.41, 34.23], [-7.24, -3.58, 32.45], [-8.15, -1.62, 30.77], [-9.06, 0.32, 41.03], [-6.95, 0.14, 39.28], [-7.8, 2.11, 37.54], [-8.98, 0.32, 34.24], [-6.89, 0.15, 32.46], [-7.75, 2.11, 30.73], [-8.69, 4.05, 41.03], [-6.57, 3.87, 39.28], [-11.87, -6.94, 37.54], [-8.61, 4.05, 34.26], [-6.51, 3.87, 32.5], [-11.82, -6.93, 30.8], [-12.76, -5.0, 41.03], [-10.65, -5.18, 39.28], [-11.5, -3.21, 37.54], [-12.69, -4.99, 34.27], [-10.58, -5.18, 32.52], [-11.44, -3.24, 30.81]], "largest_force_eV_per_A": 0.02}, "notes_on_the_results": {"warnings": ["r²SCAN inverts InGaSb₂'s bands, at least with spin–orbit coupling, so its shifts are those of its p and s levels at Γ, which were told apart once beforehand. Its edges are less sure for that.", "The Fermi level has reached r²SCAN's own valence band, whose carriers hold it back, so the barriers are less sure. The edges are read just behind the relaxed atoms.", "A negative barrier's size isn't reliable, since the edges were corrected after the charge had settled, and the k-mesh misses the band's extremum. It means that there is little or no barrier, and that the other is about the gap."]}, "run_times": ["structure search with the learned potential PET-MAD and D3 (172 atoms): 167 s on 16 vCPUs (Intel Xeon).", "r²SCAN+rVV10 potentials and edges of a bulk crystal in our DFT code (4 atoms): 4 s on 16 vCPUs (AMD EPYC).", "HSE06 band edges of a bulk crystal in our DFT code (4 atoms): 6 s on 16 vCPUs (AMD EPYC).", "r²SCAN+rVV10 relaxation of a slab in our DFT code, 5 runs (72 to 172 atoms): 89 to 1,435 s each on 16 vCPUs (Intel Xeon).", "r²SCAN+rVV10 single point of a slab in our DFT code, 2 runs (172 atoms): 534 to 699 s each on 60 vCPUs (AMD EPYC, Intel Xeon).", "r²SCAN+rVV10 single point of a slab in our DFT code, 3 runs (72 to 100 atoms): 121 to 391 s each on 16 vCPUs (Intel Xeon)."]}